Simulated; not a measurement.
{"subject": "The ideal tensile strength of the Σ5 (210)[001] symmetric tilt boundary of Cu (fcc), with F in place of Cu", "series": ["Tensile strength of the Σ5 (210)[001] symmetric tilt boundary of Cu (fcc) with guests, at 7.0 atoms per nm²", "Tensile strength of grain boundaries of Cu (fcc) with F"], "method": "Plane-wave PAW DFT in VASP 6.6.1 (our patched build, which its runs name), at 0 K, without vibrations or spin–orbit coupling. A periodic bicrystal is stretched along its boundaries' normal, with its width held at the bulk's and no shear strain, and its atoms are relaxed at each step. The strength is the highest normal stress on that path. r²SCAN, PBEsol and RPBE each have a path of their own, on their own lattice and with their own random shaking. The cell is too small for a crack or a dislocation to start locally, so this is an ideal strength, far above a real one. The cell has 30 sites, is 3.6 Å across at its narrowest, and has two equivalent boundaries about 12 Å apart. Their starting form was proposed by a search on potentials, relaxed by DFT in our DFT code, and scaled to VASP's lattice. Strains count from that clean cell's height. Each boundary has one F atom for every 0.14 nm², started at the site that was lowest for it in a wider cell, though another may be lower at this coverage. Whether so much would gather there isn't tested. A large guest's path starts compressed, and that of a small one on a site may start stretched. The clean boundary is pulled in the same cell, which may be wider than its smallest repeat, and so weaker. The steps are of 3% strain, until the stress has fallen by a fifth, or for three steps after its highest. A bicrystal goes on past such a fall while it has slid more than it has opened, and for up to six steps after its highest while its stress is rising again. In PBEsol the boundary with F was also taken on to at least 30% strain, and wherever those rules would have stopped it, the next step wasn't cut short for a low stress. Two more, of 1.5% and 0.75%, then start from the highest point so far, and from any earlier peak that it fell a fifth from. Each step's start is shaken by 0.02 Å, and relaxed without symmetry, by an optimiser of ours, to 0.008 eV/Å, or until its stress is 30% under the highest. So a stress that is marked as not fully relaxed shows only where we stopped, and might have fallen to nothing. No test for saddles follows, and the highest point usually lies slightly past an instability. The datasets are Cu and F, the cutoff is 520 eV, and the Gaussian smearing is 0.15 eV. The bicrystal's mesh is 9×7×1. Stresses are corrected for the basis's own (Pulay) stress, which was found from the bulk's energies, and is +0.1 GPa in r²SCAN. The k-points that are listed for the lattice's runs are counted before the crystal's symmetry reduced them. The paths have no spin.", "known_errors": "In our tests, other shaking and a finer k-mesh changed 15 strengths of six boundaries by a median 2%, but one by over 10% (Cu with Bi), and moved Cu's stresses before the peak by up to 9% of its strength, and Al's by about 5%. Merely rerunning an Ir boundary that rearranges changed its strength by up to 12%. Doubling the cell's narrow side lowered the strength of Mo's Σ5 (310) by 11%, and made the Σ3 (111) of Mo and W give way sooner too, but didn't change that of NiAl's Σ5 (310). A second code, our DFT code, with the unstretched cell's height and shear relaxed, gave seven r²SCAN strengths from 5% lower to 0.5% higher. ", "lab_check": "This sort passed its lab check, of the sign of a guest's effect in metals, but with no margin. By the median of two or three boundaries, r²SCAN had the right sign for 36 of 37 pairs of guest and metal that mechanical tests find embrittled, and for 4 of 6 that they find strengthened. Three of those six changes are within 2% of zero, and it wrongly has Th weaken Ir by about 30%. Two more pairs had too few values. Most of the measurements are loose, and the strengths' sizes are unchecked.", "doubts": ["Some of these results are doubtful; see the notes after them."], "the_clean_boundary": {"strain_percent_and_stress_GPa": {"r²SCAN": [[0.0, 0.1], [3.0, 5.1], [6.0, 9.4], [9.0, 12.8], [12.0, 15.6], [15.0, 17.8], [18.0, 19.5], [18.75, 12.2, "not fully relaxed"], [19.5, 12.2, "not fully relaxed"], [21.0, 13.0, "not fully relaxed"]], "PBEsol": [[0.0, 0.3], [3.0, 5.4], [6.0, 9.8], [9.0, 13.4], [12.0, 16.2], [15.0, 18.5], [18.0, 20.3], [21.0, 21.4], [21.75, 13.9, "not fully relaxed"], [22.5, 15.0, "not fully relaxed"], [24.0, 14.7, "not fully relaxed"]], "RPBE": [[0.0, -0.1], [3.0, 3.8], [6.0, 7.2], [9.0, 9.7], [12.0, 11.8], [15.0, 13.5], [18.0, 14.9], [18.75, 10.4, "not fully relaxed"], [19.5, 9.7, "not fully relaxed"], [21.0, 10.0, "not fully relaxed"]]}, "strength_GPa": {"r²SCAN": 19.5, "PBEsol": 21.4, "RPBE": 14.9}, "r²SCAN_at_the_highest_stress": {"mean_sideways_stress_GPa": 13.4, "shear_stress_on_the_plane_GPa": 0.0}, "r²SCAN_structures": {"most_stretched_bond": {"atoms": "Cu–Cu", "length_A": {"at_0_percent": 2.66, "at_the_highest_stress": 3.3}, "its_nearer_atom_from_a_boundary_A": 0.0}, "roomiest_hole": {"at_0_percent": {"radius_to_the_nearest_nucleus_A": 2.0, "that_atom's_first_distance_from_a_boundary_A": 2}, "at_the_highest_stress": {"radius_to_the_nearest_nucleus_A": 2.3, "that_atom's_first_distance_from_a_boundary_A": 0}, "at_21_percent_not_fully_relaxed": {"radius_to_the_nearest_nucleus_A": 2.9, "that_atom's_first_distance_from_a_boundary_A": 0}}, "largest_sideways_slip_between_neighbours_A": {"at_the_highest_stress": 0.1, "at_21_percent_not_fully_relaxed": 1.3}}}, "the_boundary_with_F": {"strain_percent_and_stress_GPa": {"r²SCAN": [[0.0, 1.3], [3.0, 1.6], [6.0, 1.8], [9.0, 0.0], [12.0, -1.5], [15.0, 2.4], [18.0, 6.3], [21.0, 9.4], [24.0, 12.1], [27.0, 14.3], [30.0, 16.0], [33.0, 17.4], [36.0, 18.2], [36.75, 14.7], [37.5, 15.1], [39.0, 16.0], [42.0, 17.1], [45.0, 17.1], [48.0, 12.5, "not fully relaxed"]], "PBEsol": [[0.0, 1.2], [3.0, 4.7], [4.5, 5.0], [5.25, 2.6, "not fully relaxed"], [6.0, 2.8, "not fully relaxed"], [9.0, -0.2], [12.0, 2.2, "not fully relaxed"], [15.0, 2.4], [18.0, 6.5], [21.0, 9.7], [24.0, 12.4], [27.0, 14.6], [30.0, 16.5], [33.0, 17.8], [33.75, 11.7, "not fully relaxed"], [34.5, 12.4, "not fully relaxed"], [36.0, 12.5, "not fully relaxed"]], "RPBE": [[0.0, 0.2], [3.0, 1.4], [6.0, 0.0], [9.0, -3.1], [12.0, -2.1], [15.0, 1.4], [18.0, 4.5], [21.0, 7.0], [24.0, 9.1], [27.0, 10.8], [30.0, 12.2], [33.0, 13.2], [33.75, 13.4], [34.5, 8.8, "not fully relaxed"], [36.0, 7.4, "not fully relaxed"]]}, "last_stress_before_it_first_gave_way_GPa": {"PBEsol": 5.0, "RPBE": 1.4}, "strength_GPa": {"r²SCAN": 18.2, "PBEsol": 17.8, "RPBE": 13.4}, "r²SCAN_at_the_highest_stress": {"mean_sideways_stress_GPa": 10.4, "shear_stress_on_the_plane_GPa": 0.0}, "r²SCAN_structures": {"most_stretched_bond": {"atoms": "Cu–F", "length_A": {"at_0_percent": 2.14, "at_the_highest_stress": 4.26}, "its_nearer_atom_from_a_boundary_A": 0.8}, "roomiest_hole": {"at_0_percent": {"radius_to_the_nearest_nucleus_A": 1.9, "that_atom's_first_distance_from_a_boundary_A": 1}, "at_the_highest_stress": {"radius_to_the_nearest_nucleus_A": 2.6, "that_atom's_first_distance_from_a_boundary_A": 0}, "at_48_percent_not_fully_relaxed": {"radius_to_the_nearest_nucleus_A": 2.6, "that_atom's_first_distance_from_a_boundary_A": 2}}, "largest_sideways_slip_between_neighbours_A": {"at_the_highest_stress": 2.0, "at_48_percent_not_fully_relaxed": 3.2}}}, "result": {"strength_GPa": {"r²SCAN": 18.2, "PBEsol": 17.8, "RPBE": 13.4}, "change_from_the_clean_boundary_percent": {"r²SCAN": -6.6, "PBEsol": -16.6, "RPBE": -9.9}, "agreement": "The methods span 27% of the highest strength. In PBEsol it's weaker than the clean boundary. In r²SCAN and RPBE it's within 10% of the clean boundary, which is too close to tell. In r²SCAN, PBEsol and RPBE a boundary rearranged before its highest stress, so that comparison is less sure. In r²SCAN, PBEsol and RPBE that strength is of parted grains that only the guests hold. The boundary had first given way at no less than 5.0 GPa in PBEsol and 1.4 GPa in RPBE."}, "structure": {"about": "The bicrystal at its highest stress, relaxed in r²SCAN, in Cartesian Å. Its boundaries began near 0.5 and 0.0 of its height.", "cell": [[3.582, 0.0, 0.0], [-1.791, 4.005, 0.0], [0.0, 0.0, 33.636]], "atoms": ["Cu -1.75 4.39 0.99", "Cu 0.02 2.72 2.45", "Cu 1.80 1.10 3.14", "Cu -1.77 3.54 4.09", "Cu 0.02 1.95 5.03", "Cu 0.02 4.37 5.93", "Cu -1.77 2.78 6.83", "Cu 0.02 1.19 7.76", "Cu 0.02 3.61 8.66", "Cu 1.81 2.03 9.57", "Cu 0.02 0.43 10.50", "Cu 0.03 2.88 11.46", "Cu 1.81 1.25 12.15", "Cu -1.82 3.61 13.61", "Cu 3.57 -0.39 17.80", "Cu 1.79 1.28 19.27", "Cu 0.00 2.91 19.96", "Cu 3.58 0.46 20.92", "Cu 1.79 2.06 21.85", "Cu 1.79 -0.36 22.75", "Cu 3.58 1.22 23.65", "Cu 1.79 2.81 24.58", "Cu 1.80 0.39 25.48", "Cu 0.00 1.97 26.39", "Cu 1.80 3.57 27.32", "Cu 1.79 1.12 28.28", "Cu 0.00 2.74 28.97", "Cu 3.63 0.38 30.43", "F 1.77 3.62 15.70", "F 0.03 0.38 32.52"]}, "notes_on_the_results": {"doubts": ["In r²SCAN, PBEsol and RPBE, the boundary with F had parted by its highest stress, with no bond left between the grains' own atoms, so that stress is what the guest's own bonds bear across the gap, and not what the intact boundary bore.", "In PBEsol, the boundary with F has a step that didn't converge, so its highest stress is less sure."]}, "run_times": ["r²SCAN stresses of the perfect crystal, for its lattice, in VASP (1 atoms): 134 s on 16 vCPUs (AMD EPYC).", "PBEsol stresses of the perfect crystal, for its lattice, in VASP (1 atoms): 50 s on 16 vCPUs (AMD EPYC).", "RPBE stresses of the perfect crystal, for its lattice, in VASP (1 atoms): 94 s on 16 vCPUs (AMD EPYC).", "r²SCAN relaxation in VASP, 29 runs (30 atoms): 1,151 to 13,578 s each on 32 vCPUs (AMD EPYC, Intel Xeon).", "PBEsol relaxation in VASP, 28 runs (30 atoms): 492 to 3,239 s each on 32 vCPUs (AMD EPYC, Intel Xeon).", "RPBE relaxation in VASP, 25 runs (30 atoms): 512 to 3,767 s each on 32 vCPUs (AMD EPYC, Intel Xeon)."]}